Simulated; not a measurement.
{"film": "amorphous In–Ga–Zn oxide (In:Ga:Zn = 1:4:1)", "defect": "one added O", "series": "Added O atoms in amorphous In–Ga–Zn oxide (In:Ga:Zn = 1:4:1), from site to site", "method": "Plane-wave PAW DFT in our DFT code, at the one k-point (¼, ¼, ¼) and at the film's own fixed lattice. r²SCAN found the structures, with the middle of a smooth cutoff at 330 eV in the searches and then at 540 eV. HSE06, DD-PBE0 and HISS are single points at those structures, at 510 eV. DD-PBE0 has 1/ε∞ = 0.294 of exact exchange, by the film's calculated ε∞, and HISS is a double range-separated hybrid. An even number of electrons was relaxed without spin, and then tested for a lower magnetic state in r²SCAN, but in the hybrids only at a peroxide's saddles with a narrow gap. \"HSE06, relaxed\" is no single point, but has each structure converged again in HSE06. At each charge DFT relaxed starting structures about the site. Where a first round of those gave a form of the wanted sort, with an even number of electrons, a learned potential proposed more. The lowest form of that sort was taken, which needn't be the lowest in the cell. Where hops were searched, it then settled, step by step, into any lower minimum that it reaches with its charge kept, either over less than 0.2 eV or, if that minimum is no hop away, by a way no higher than its lowest hop. The film wasn't annealed about it. At −2 the added O is an oxide ion like the rest, and is taken to be the one that is left over when all O are matched to the perfect film's sites by the least movement. At 0 two O are bonded, as a peroxide. The first starts lay within about 3.5 Å of the chosen O, and were followed wherever they relaxed to. The charge −1, which has one hole within 4.2 Å of the added O, was searched from their forms. A single hole counts as trapped if two atoms have at least 0.45 of its spin in r²SCAN, by Hirshfeld's moments. r²SCAN tends to spread a hole, and to distort the film too little about it. It may find none where a hybrid would, and the hybrids' single points may bind one too weakly. That, or a missed form, would make the correlation energy U too low. So a hole was also relaxed in HSE06 directly, with the metals pushed back from one O near the defect, and the spin set there. It began from r²SCAN's lowest minimum, or from the form with no hole, and r²SCAN's starts may include its result. In \"HSE06, relaxed\", levels and comparisons between sites take the lower of the two forms, unless that hole went over 4.2 Å away. Where it's over 0.1 eV the lower, those comparisons leave out the other methods' values that involve this charge, as a film's means always do. They leave out those values in every method where HSE06's hole didn't stay at the defect, and r²SCAN's lies over 0.2 eV above one that spread or went elsewhere. A hop moves the defect by over 1.5 Å, or changes which anions are bonded to each other. It keeps its charge all the way, and in r²SCAN has a barrier back of at least 0.15 eV. Ways on which the charge leaves for a band weren't aimed at, and don't count. An oxide ion often moves by pushing on the next, so any O within 3 Å of it may make that move. But where the spare's own place moves no more than 1.5 Å, it's called a rearrangement, and isn't ranked among the ion's hops. A peroxide's paths were searched without spin, so a lower one on which its two holes part would be missed. A hop's barrier is r²SCAN's highest saddle over the start, with no zero-point energy or correction for images. Where it has several, those within 0.1 eV of that one were tested too, and some lower ones, as where its prefactor is large. So was every saddle at which a peroxide's bond is over 1.6 Å long, or shared with a third O, as the hybrids raise those. Its rate adds the waiting time over any of them that lengthens the wait by a quarter or more in some method. An untested one may still be the slowest. A rate is along that one way, and counts no time in any minimum but the start. A hop's end may fall further. A single hop may be undone, so these aren't the activation energies of diffusion. Climbing-image nudged elastic bands (NEBs) ran towards the likeliest neighbouring minima. A saddle was sought at each hump, and any that converged was relaxed down both sides, until saddles, or NEBs with no hump, joined the two ends, or a few rounds had run. The lowest hops found are given, with each sort of end in turn. Rates are from harmonic transition-state theory with quantum modes and no thermal expansion, times Skodje and Truhlar's tunnelling factor for a parabolic barrier. A prefactor is one saddle's rate divided by exp(−barrier/kT), so it includes the zero-point energy, which the barrier leaves out. Every method's rate has r²SCAN's prefactor, in which any other mode within 15 cm⁻¹ of zero counts as 15. The modes are the whole cell's, at the lower cutoff. Structures and charges are r²SCAN's. A way that was still unjoined after a few rounds of NEBs was dropped, unless those put it under every joined hop, in which case more were run. In, Ga and Zn count as bonded to O, F or N within 2.65, 2.35 and 2.5 Å, and to Cl within 0.35 more. Two anions are bonded within 2.1 Å, or 2.3 with Cl. A metal's count of O leaves out an added O₂. Its bond to O is broken or made if it passes that length by 0.15 Å on both sides.", "film's_making": "The film is modelled by 8 cubic, periodic and stoichiometric cells of 174 atoms, with no surface and no hydrogen of their own. A learned potential cooled each from a melt, at 10 K/ps from 1,900 to 700 K, at no pressure. r²SCAN relaxed the cells to zero pressure, though a cube keeps a shear stress of about 1 GPa, and aged them: it put a vacancy (neutral, and +2) or a proton at each O, or a hydride beside each metal atom, relaxed, undid that and relaxed again, and kept any form that was over 0.04 eV lower with no O–O or metal–metal bond. A wider search can still find lower ones. A sputtered or ALD film isn't made so, and its structure may differ.", "known_errors": "At 14 sites of seven such defects in two compositions, r²SCAN's search was repeated with about twice the starts and paths. Two, of F and Cl in an O's place, found lower starts and hadn't ended. Of the others' 14 lowest barriers, eight stayed within 0.05 eV, and six fell, by 3 to 23%, so a lower hop is often missed. Converged again in cells four times as large, in r²SCAN at the lower cutoff, 13 barriers moved by 0.06 eV (root mean square; 4% of their mean), and one of them by about 20%. Another, which moves 26 atoms, didn't converge there. At the same structures, 94 r²SCAN barriers, none of them O₂'s, differed in VASP by 0.05 eV (root mean square; 4% of their mean), and the oxide ion's by 9%. Against the RPA at the same structures, 131 barriers of F, Cl, N₂ and the oxide ion differed by 8% in r²SCAN, 4% in HSE06, 5% in DD-PBE0 and 14% in HISS (root mean squares, over their mean of 1.3 eV). But 31 of a peroxide were on average 5% under the RPA's in r²SCAN, and 28% over it in HSE06, 33% in DD-PBE0 and 55% in HISS. These defects' prefactors weren't tested, and nor was the harmonic approximation.", "lab_check": "We know of no measured barrier or rate that is surely this defect's, so these values are unchecked.", "cell": {"atoms": "In12 Ga48 Zn12 O102", "side_Å": 13.08, "film's_density_g/cm³": 5.53}, "site": "cell 6, site 145, an O that was chosen at random, apart from its cell's others, though its defect then led to a lower form of the cell", "charges": [{"charge": "−2", "start": {"it_is": "an oxide ion", "its_anions": [{"atom": "O", "its_metals_(and_how_many_O_each_has)": "Ga at 1.84 Å (4 O), Ga at 2.16 Å (5 O), In at 2.18 Å (6 O)", "Bader_charge_e": -1.32}]}, "other_charges'_lowest_forms,_with_electrons_at_the_conduction_edge": {"0": {"away_Å": 6.8, "over_this_start,_with_that_move_but_no_barrier_eV": {"r²SCAN": 2.44, "HSE06": 2.73, "DD-PBE0": 3.64, "HISS": 3.35, "HSE06, relaxed": 2.84}}, "−1": {"away_Å": 0.7, "over_this_start,_with_that_move_but_no_barrier_eV": {"r²SCAN": 1.32, "HSE06": 1.65, "DD-PBE0": 2.13, "HISS": 2.03, "HSE06, relaxed": 1.72}}}, "search": "22 relaxations at neighbouring places, 23 NEBs and 26 saddles, some of which may be the same", "hops": [{"hop": "the spare oxide ion moves on", "the_spare's_place_moves,_whichever_O_takes_it,_by_Å": 3.93, "saddles_on_the_way": 3, "film's_change": {"furthest_move": "O by 1.87 Å", "move_over_0.5_Å": "5 O and 1 Ga", "bonds_broken": "4 Ga–O", "bonds_made": "3 Ga–O"}, "saddle": {"its_unstable_mode_moves_most": "O", "moving_O's_metals": "Ga at 2.04 Å (5 O), In at 2.04 Å (6 O), In at 2.19 Å (6 O)", "atoms_within_3.5_Å_of_the_moving_O_xyz": "O 0.00 0.00 0.00; Ga 1.98 -0.34 -0.39; In -0.18 -0.42 1.99; In -0.79 -0.45 -1.99; Ga -1.81 1.54 -0.08; O -0.80 1.72 -1.71; O 1.34 -0.54 -2.18; O 2.03 -0.94 1.44; O -2.24 0.51 1.60; O 2.28 1.55 -0.60; O -1.10 -2.38 1.06; Ga 1.01 2.23 -1.83; O -2.76 -0.45 -1.23; O -0.99 -2.58 -2.08; Ga -0.83 -3.35 -0.42; O 0.05 1.15 3.28", "imaginary_wavenumber_cm⁻¹": 115}, "end": {"it_is": "an oxide ion", "its_anions": [{"atom": "O", "its_metals_(and_how_many_O_each_has)": "Ga at 1.88 Å (5 O), In at 2.06 Å (5 O), In at 2.21 Å (6 O)", "Bader_charge_e": -1.29}]}, "end_over_the_start_eV": {"r²SCAN": 0.08, "HSE06": -0.04, "DD-PBE0": -0.1, "HISS": -0.25, "HSE06, relaxed": -0.02}, "barrier_eV": {"r²SCAN": 0.56, "HSE06": 0.59, "DD-PBE0": 0.62, "HISS": 0.69, "HSE06, relaxed": 0.6}, "barrier's_range_across_methods": {"eV": 0.13, "percent_of_their_mean": 22}, "zero-point_change_eV": -0.04, "rates": {"100 °C": {"prefactor_THz": 17.0, "log10_of_the_rate_per_second": {"r²SCAN": 5.7, "HSE06": 5.2, "DD-PBE0": 4.9, "HISS": 3.9, "HSE06, relaxed": 5.1}, "range_in_decades": 1.8}, "250 °C": {"prefactor_THz": 15.0, "log10_of_the_rate_per_second": {"r²SCAN": 7.8, "HSE06": 7.5, "DD-PBE0": 7.2, "HISS": 6.5, "HSE06, relaxed": 7.4}, "range_in_decades": 1.3}, "400 °C": {"prefactor_THz": 14.0, "log10_of_the_rate_per_second": {"r²SCAN": 9.0, "HSE06": 8.7, "DD-PBE0": 8.5, "HISS": 8.0, "HSE06, relaxed": 8.6}, "range_in_decades": 1.0}}}, {"hop": "the spare oxide ion moves on", "the_spare's_place_moves,_whichever_O_takes_it,_by_Å": 4.57, "saddles_on_the_way": 2, "film's_change": {"furthest_move": "O by 2.10 Å", "move_over_0.5_Å": "7 O", "bonds_broken": "2 In–O, 4 Ga–O and 1 Zn–O", "bonds_made": "3 Ga–O and 2 Zn–O"}, "saddle": {"its_unstable_mode_moves_most": "O", "moving_O's_metals": "Ga at 1.79 Å (4 O), In at 2.09 Å (6 O)", "atoms_within_3.5_Å_of_the_moving_O_xyz": "O 0.00 0.00 0.00; Ga 0.66 0.61 1.55; In -0.85 -1.77 0.72; Ga -1.99 0.06 -1.72; Ga 2.09 -1.41 -0.83; O 1.41 -2.12 0.77; O -1.54 -1.75 -1.32; O -0.55 -0.50 2.68; O 2.45 0.28 -1.35; O -2.43 1.46 -0.63; O 0.57 2.42 1.67; Zn 1.18 0.85 -2.75; O -0.77 0.63 -2.99; O 2.29 0.05 2.34; Ga -1.43 2.96 -0.73; O 1.35 -2.12 -2.39", "imaginary_wavenumber_cm⁻¹": 66}, "end": {"it_is": "an oxide ion", "its_anions": [{"atom": "O", "its_metals_(and_how_many_O_each_has)": "Zn at 1.92 Å (5 O), Ga at 1.95 Å (5 O), Ga at 1.98 Å (5 O), Zn at 2.37 Å (5 O)", "Bader_charge_e": -1.31}]}, "end_over_the_start_eV": {"r²SCAN": 0.68, "HSE06": 0.52, "DD-PBE0": 0.45, "HISS": 0.27, "HSE06, relaxed": 0.52}, "barrier_eV": {"r²SCAN": 0.93, "HSE06": 0.9, "DD-PBE0": 0.88, "HISS": 0.83, "HSE06, relaxed": 0.91}, "barrier's_range_across_methods": {"eV": 0.09, "percent_of_their_mean": 11}, "zero-point_change_eV": 0.03, "other_saddles_that_slow_it": [{"over_r²SCAN's_highest_eV": {"r²SCAN": -0.09, "HSE06": -0.15, "DD-PBE0": -0.18, "HISS": -0.23}, "imaginary_wavenumber_cm⁻¹": 76, "zero-point_change_eV": 0.07, "prefactor_THz": {"100 °C": 0.22, "250 °C": 0.33, "400 °C": 0.39}}], "rates": {"100 °C": {"prefactor_THz": 1.0, "log10_of_the_rate_per_second": {"r²SCAN": -0.6, "HSE06": -0.1, "DD-PBE0": 0.1, "HISS": 0.8, "HSE06, relaxed": -0.3}, "range_in_decades": 1.4}, "250 °C": {"prefactor_THz": 1.2, "log10_of_the_rate_per_second": {"r²SCAN": 3.0, "HSE06": 3.4, "DD-PBE0": 3.6, "HISS": 4.1, "HSE06, relaxed": 3.3}, "range_in_decades": 1.1}, "400 °C": {"prefactor_THz": 1.4, "log10_of_the_rate_per_second": {"r²SCAN": 4.9, "HSE06": 5.3, "DD-PBE0": 5.5, "HISS": 5.9, "HSE06, relaxed": 5.2}, "range_in_decades": 0.9}}, "notes": ["Its rates count the other saddle given too, while the barrier and the prefactor beside them are those of r²SCAN's highest alone. A height over it is from single points at both saddles, as the search left them, with spin tested only at a narrow gap. Relaxed HSE06 takes HSE06's."]}], "barriers_of_the_other_hops_that_were_found,_in_r²SCAN_at_the_lower_cutoff_eV": [1.02, 1.51, 1.53, 1.58, 2.38]}, {"charge": "0", "start": {"it_is": "a peroxide ion", "bonds": ["O–O at 1.480 Å"], "its_anions": [{"atom": "O", "its_metals_(and_how_many_O_each_has)": "Ga at 1.85 Å (4 O)", "Bader_charge_e": -0.68}, {"atom": "O", "its_metals_(and_how_many_O_each_has)": "Ga at 1.89 Å (4 O), Ga at 2.12 Å (5 O)", "Bader_charge_e": -0.73}]}, "other_charges'_lowest_forms,_with_electrons_at_the_conduction_edge": {"−1": {"away_Å": 6.2, "over_this_start,_with_that_move_but_no_barrier_eV": {"r²SCAN": -1.12, "HSE06": -1.08, "DD-PBE0": -1.51, "HISS": -1.32, "HSE06, relaxed": -1.12}}, "−2": {"away_Å": 6.8, "over_this_start,_with_that_move_but_no_barrier_eV": {"r²SCAN": -2.44, "HSE06": -2.73, "DD-PBE0": -3.64, "HISS": -3.35, "HSE06, relaxed": -2.84}}}, "search": "36 relaxations at neighbouring places, 15 NEBs and 19 saddles, some of which may be the same", "hops": [{"hop": "the O–O bond passes to another pair of O", "saddles_on_the_way": 2, "film's_change": {"furthest_move": "O by 2.61 Å", "move_over_0.5_Å": "3 O", "bonds_broken": "2 Ga–O", "bonds_made": "4 Ga–O"}, "saddle": {"its_unstable_mode_moves_most": "O", "bonds": ["O–O at 2.007 Å", "O–O at 1.894 Å"], "its_anions": [{"atom": "O", "its_metals_(and_how_many_O_each_has)": "Ga at 1.90 Å (6 O), Ga at 1.98 Å (5 O), In at 2.47 Å (6 O)", "Bader_charge_e": -1.06}, {"atom": "O", "its_metals_(and_how_many_O_each_has)": "Ga at 1.99 Å (5 O), Ga at 1.99 Å (5 O), Ga at 2.25 Å (6 O)", "Bader_charge_e": -0.75}, {"atom": "O", "its_metals_(and_how_many_O_each_has)": "Ga at 1.90 Å (4 O), Ga at 2.01 Å (5 O)", "Bader_charge_e": -1.0}], "moving_O's_metals": "Ga at 1.99 Å (5 O), Ga at 1.99 Å (5 O), Ga at 2.25 Å (6 O)", "atoms_within_3.5_Å_of_the_moving_O_xyz": "O 0.00 0.00 0.00; O 1.16 0.83 -1.24; Ga -1.97 -0.10 0.24; Ga 1.30 -1.16 -0.98; O -0.80 -1.11 1.47; Ga 0.88 -0.44 2.02; O 2.07 -1.42 0.73; O -2.41 0.99 -1.17; O 0.05 -2.51 -1.43; O 1.60 1.30 2.09; Ga 1.36 2.59 -0.55; O -2.65 -1.76 -0.25; O -0.31 3.29 -0.03; O -2.89 0.85 1.64", "imaginary_wavenumber_cm⁻¹": 253}, "end": {"it_is": "a peroxide ion", "bonds": ["O–O at 1.525 Å"], "its_anions": [{"atom": "O", "its_metals_(and_how_many_O_each_has)": "Ga at 1.93 Å (6 O), In at 2.43 Å (6 O)", "Bader_charge_e": -0.71}, {"atom": "O", "its_metals_(and_how_many_O_each_has)": "Ga at 1.87 Å (4 O), Ga at 2.19 Å (6 O), Ga at 2.27 Å (5 O)", "Bader_charge_e": -0.76}]}, "end_over_the_start_eV": {"r²SCAN": 0.14, "HSE06": 0.24, "DD-PBE0": 0.28, "HISS": 0.42, "HSE06, relaxed": 0.24}, "barrier_eV": {"r²SCAN": 0.98, "HSE06": 1.5, "DD-PBE0": 1.67, "HISS": 2.07, "HSE06, relaxed": 1.49}, "barrier's_range_across_methods": {"eV": 1.09, "percent_of_their_mean": 70}, "zero-point_change_eV": -0.1, "rates": {"100 °C": {"prefactor_THz": 130.0, "log10_of_the_rate_per_second": {"r²SCAN": 0.8, "HSE06": -6.2, "DD-PBE0": -8.4, "HISS": -13.9, "HSE06, relaxed": -6.1}, "range_in_decades": 14.7}, "250 °C": {"prefactor_THz": 75.0, "log10_of_the_rate_per_second": {"r²SCAN": 4.4, "HSE06": -0.6, "DD-PBE0": -2.2, "HISS": -6.1, "HSE06, relaxed": -0.5}, "range_in_decades": 10.5}, "400 °C": {"prefactor_THz": 61.0, "log10_of_the_rate_per_second": {"r²SCAN": 6.4, "HSE06": 2.5, "DD-PBE0": 1.3, "HISS": -1.7, "HSE06, relaxed": 2.6}, "range_in_decades": 8.2}}}], "barriers_of_the_other_hops_that_were_found,_in_r²SCAN_at_the_lower_cutoff_eV": [1.09, 1.12, 1.14, 1.38, 1.63, 1.71, 1.84], "notes": ["In r²SCAN, HSE06, DD-PBE0, HISS and relaxed HSE06, another charge's lowest form lies under the top of every hop that was found, so it may sooner change its charge in a film that has free electrons. Doing so in place may take more."]}], "note_on_the_runs": "A run of rough relaxations has up to four, with the time of all and the steps of the longest.", "run_times": ["rough r²SCAN relaxations of a search, in our DFT code, 36 runs (175 atoms): 321 to 2,285 s each on 4 vCPUs (AMD EPYC, AMD EPYC 9755, Intel Xeon).", "rough r²SCAN bands, with their saddles and descents, in our DFT code, 80 runs (175 atoms): 224 to 5,086 s each on 4 vCPUs (AMD EPYC, AMD EPYC 9755, Intel Xeon).", "r²SCAN saddle search and single point, in our DFT code, 3 runs (175 atoms): 320 to 445 s each on 8 vCPUs (AMD EPYC 9755).", "single points in HSE06, DD-PBE0, HISS, with the search for lower states, in our DFT code, 6 runs (175 atoms): 41 to 66 s each on one H100.", "HSE06 saddle search and single point, in our DFT code, 3 runs (175 atoms): 31 to 38 s each on one H100.", "r²SCAN relaxation and single point, in our DFT code, 3 runs (175 atoms): 272 to 475 s each on 8 vCPUs (AMD EPYC 9755, Intel Xeon).", "HSE06 relaxation and single point, in our DFT code, 3 runs (175 atoms): 21 to 22 s each on one H100.", "the whole cell's rough r²SCAN force constants, by finite differences, in our DFT code, 6 runs (175 atoms): 186 to 232 s each on one H100.", "single points in r²SCAN, HSE06, DD-PBE0, HISS, with the search for lower states, in our DFT code, 2 runs (175 atoms): 53 to 59 s each on one H100."]}